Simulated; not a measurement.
{"material": "Pm-3m YPd₃(110) on P-3m1 CaMg₂N₂(10-11)", "family": "metals on semiconductors and insulators", "design": {"substrate": "CaMg2N2", "film": "YPd3", "fit": 1}, "method": "One abrupt interface between two stoichiometric slabs in vacuum, at 0 K, with the film strained to the substrate. Indices are on the axes of each space group's standard setting. Each crystal was relaxed beforehand in r²SCAN+rVV10 in VASP. The learned potential PET-MAD ranked its faces and endings, and with D3 chose the arrangement, and but for magnetic metals and some other magnets set the film's thinning and inner displacements and each slab's far face, which DFT holds as they are. r²SCAN+rVV10 in our DFT code (PAW, 480 eV, dipole correction) relaxed up to 6 Å on each side of the interface, and the same atoms of each slab alone, for up to three pairs of endings. The values are those of the pair with the highest work of separation less the cost of its two cuts, which is the potential's less what the bare slabs gain in DFT. Band edges are those of the unstrained bulk crystals in HSE06, plus any spin–orbit shift from r²SCAN in VASP, lined up by the atoms' potentials in each slab's middle, and followed to the interface along any field there.", "check_against_measurements": {"summary": "The barriers were compared with published measurements on 249 pairs, whatever face was measured and with a pair's two barriers related by its measured gap, and were 0.45 eV off for electrons and 0.53 for holes (root mean square), with the largest misses on wide gaps. Their differences between two substrates under one metal beat predicting none, though for electrons only narrowly without the gaps of over 5 eV, but those between two metals on one substrate didn't: they were 0.44 eV off against 0.38, though 70% of those measured at 0.2 eV or more had the right sign. The works were compared with those of 62 pairs, mostly from liquid drops on ceramics or glass and then raised by 28% (the median by which the solid metals' calculated surface energies exceed their liquids' measured surface tensions), and were 0.76 J/m² too high on average, most of all on nitrides, SiC and diamond, and their differences were worse than predicting none (1.04 against 0.54 J/m²). The dipole is unchecked. Where two metals' barriers were calculated to differ by 0.65 eV or more, the measured difference was typically a third of that, so a ranking of metals is the calculation's, and may not hold in real contacts. The 25 electron barriers that were calculated at 0.6 eV or less, with 1.5 eV or more for holes, were 0.5 eV too low on average. About a fifth of the library was added after this comparison: most of its magnets, ordered alloys and semimetals, every crystal of over 24 atoms, and those with Pr, Nd or a noble gas. Eleven electron barriers with those metals, seven of them Cr's, were then 0.77 eV off, or 0.43 without Cr on BN, which was 2.2 eV too low. Three more were stopped unfinished.", "properties": {"electron barrier": {"bar": "missed, with an error in a change of substrate of 0.63 eV, against a bar of 0.40 and 1.31 for predicting no change", "least_change_taken_as_resolved": "0.65 eV"}, "hole barrier": {"bar": "missed, with an error in a change of substrate of 0.80 eV, against a bar of 0.40 and 1.71 for predicting no change", "least_change_taken_as_resolved": "0.8 eV"}}, "failed": {"a barrier's change between two metals on one substrate": "an error of 0.44 eV, against a bar of 0.40 and 0.38 for predicting no change", "work of separation": "an error in a change of 1.04 J/m², against a bar of 0.45 and 0.54 for predicting no change"}}, "known_limit": "Against measurements of liquid metals on crystals with a gap, this method's works of separation did worse than predicting no change. They are those of ideal, clean faces, and can be many times the measured ones, above all on diamond, SiC and nitrides.", "warnings": ["Nothing tests how far the two crystals would react in time, or whether this interface could be grown. Other faces, endings or oxygen contents can give very different values."], "substrate": {"formula": "CaMg2N2", "space_group": "P-3m1", "lattice_lengths_A": [3.523, 3.523, 6.041], "face": "(10-11)", "cells_in_the_ending": 1, "outer_planes_before_relaxing": "Mg, CaN at 0.7 Å, N at 1.0 Å, Mg at 1.7 Å", "on_the_relaxed_bare_face": "each element's outermost atom lies at a depth of 0.0 Å for Mg, 0.5 Å for N and 0.6 Å for Ca", "hse06_gap_eV": 3.31, "r2scan_rvv10_gap_without_spin_orbit_coupling_eV": 2.78, "spin_orbit_coupling_included": false, "bare_ionisation_energy_eV": 3.79, "bare_electron_affinity_eV": 0.49}, "film": {"formula": "YPd3", "space_group": "Pm-3m", "lattice_lengths_A": [4.083, 4.083, 4.083], "face": "(110)", "cells_in_the_ending": 1, "outer_planes_before_relaxing": "Pd₂, YPd at 1.4 Å, Pd₂ at 2.9 Å", "on_the_relaxed_bare_face": "each element's outermost atom lies at a depth of 0.0 Å for Pd and 1.2 Å for Y", "note": "The lattice lengths are the unstrained crystal's, and the bare levels the strained film's.", "bare_work_function_eV": 4.46}, "fit": "5 cells of YPd₃(110) on 5 of CaMg₂N₂(10-11), with [1-1-1] along [2-1-1-3], in 119.2 Å² and 255 atoms; the film is strained by +2.4% and −1.2% in the plane and −0.2% along its normal", "values": {"electron_barrier_eV": 1.98, "hole_barrier_eV": 1.33, "work_of_separation_J_per_m2": 1.61, "shortest_distance_across_A": 2.16, "interface_dipole_eV": 2.0}, "standard_errors": {"work_of_separation_J_per_m2": 0.03, "electron_barrier_eV": 0.17, "hole_barrier_eV": 0.17, "interface_dipole_eV": 0.08, "shortest_distance_across_A": 0.01}, "definitions": {"electron_barrier_eV": "The substrate's conduction edge less the Fermi level.", "hole_barrier_eV": "The Fermi level less the substrate's valence edge.", "work_of_separation_J_per_m2": "The energy to part the interface into two relaxed slabs, with the film still strained.", "shortest_distance_across_A": "The shortest distance between an atom of the substrate and one of the film.", "interface_dipole_eV": "How far joining raises the film's levels against the substrate's, from where a common vacuum level puts them.", "standard_errors": "Rough allowances for tied endings, a field in a slab, charge in r²SCAN's bands or a semimetal's gap on the k-mesh. They aren't statistical, and leave out the method's own error."}, "search": ["the learned potential PET-MAD, with D3's dispersion, relaxed 32 placings of 3 pairs of endings, and has a work of separation of 1.80 J/m² for this one", "CaMg₂N₂ ends, before relaxing and in one cell of its face, in Mg, CaN at 0.7 Å, N at 1.0 Å, Mg at 1.7 Å", "YPd₃ ends, before relaxing and in one cell of its face, in Pd₂, YPd at 1.4 Å, Pd₂ at 2.9 Å"], "other_endings": ["in the same DFT with YPd₃ ending in Pd, YPd at 1.4 Å, Pd₂ at 2.9 Å (the cut goes through a plane of Pd₂, and leaves it partly filled, with Pd), which ranks 0.02 J/m² behind: electron barrier 1.65 eV, hole barrier 1.66 eV, dipole +1.83 eV and work of separation 1.67 J/m², with a bare work function of 3.96 eV for YPd₃ and Pd–N nearest across (its joined cell's furthest atom, of Pd, moved 2.35 Å; less sure, for a rearranged joined cell and a rearranged bare slab)", "in the same DFT with YPd₃ ending in YPd, Pd₂ at 1.4 Å, YPd at 2.9 Å, which ranks 0.39 J/m² behind: electron barrier 1.70 eV, hole barrier 1.60 eV, dipole +1.13 eV and work of separation 1.22 J/m², with a bare work function of 3.32 eV for YPd₃ and Pd–N nearest across (its joined cell's furthest atom, of Mg, moved 1.75 Å; less sure, for a rearranged joined cell and the start of a reaction or of mixing)", "another pair of endings ties with the first, in this ranking or in the potential's alone, so its values could have come first"], "bonding": "shortest distance across 2.16 Å (Pd–N, the film's atom first); contacts within 1.17 times their covalent radii and 0.7 Å of both atoms' shortest: Pd–N 5.0 per nm² at 2.16–2.36 Å, Pd–Mg 12.6 per nm² at 2.45–3.16 Å, Pd–Ca 5.0 per nm² at 2.69–2.94 Å", "structure": {"cell_A": [[1.762, 6.768, 0.0], [-15.854, 6.768, 0.0], [0.0, 0.0, 43.2]], "symbols": "Mg N Ca N Mg Mg N Ca N Mg Mg N Ca N Mg Mg N Ca N Mg Mg N Ca N Mg Mg N Ca N Mg Mg N Ca N Mg Mg N Ca N Mg Mg N Ca N Mg Mg N Ca N Mg Mg N Ca N Mg Mg N Ca N Mg Mg N Ca N Mg Mg N Ca N Mg Mg N Ca N Mg Mg N Ca N Mg Mg N Ca N Mg Mg N Ca N Mg Mg N Ca N Mg Mg N Ca N Mg Mg N Ca N Mg Mg N Ca N Mg Mg N Ca N Mg Mg N Ca N Mg Mg N Ca N Mg Mg N Ca N Mg Mg N Ca N Mg Mg N Ca N Mg Mg N Ca N Mg Mg N Ca N Mg Mg N Ca N Mg Mg N Ca N Mg Mg N Ca N Mg Mg N Ca N Mg Mg N Ca N Mg Y Pd Pd Pd Y Pd Pd Pd Y Pd Pd Pd Y Pd Pd Pd Y Pd Pd Pd Y Pd Pd Pd Y Pd Pd Pd Y Pd Pd Pd Y Pd Pd Pd Y Pd Pd Pd Y Pd Pd Pd Y Pd Pd Pd Y Pd Pd Pd Y Pd Pd Pd Y Pd Pd Pd Y Pd Pd Pd Y Pd Pd Pd Y Pd Pd Pd Y Pd Pd Pd Y Pd Pd Pd", "substrate_atoms": 175, "positions_from_the_learned_potential_A": [[-12.33, 9.11, 6.96], [-10.57, 10.07, 7.5], [-12.33, 12.12, 7.6], [-12.33, 7.15, 7.94], [-10.57, 8.09, 8.59], [-10.57, 10.56, 9.55], [-12.33, 11.51, 10.22], [-12.33, 6.64, 10.42], [-10.57, 8.55, 10.63], [-12.33, 9.51, 11.25], [-12.33, 11.94, 12.3], [-12.33, 6.13, 12.95], [-10.57, 8.03, 13.13], [-12.33, 9.94, 13.31], [-10.57, 10.89, 13.97], [-12.33, 6.55, 15.02], [-10.57, 7.51, 15.67], [-12.33, 9.41, 15.85], [-10.57, 11.31, 16.03], [-12.33, 12.27, 16.69], [-10.57, 7.93, 17.74], [-12.33, 8.88, 18.4], [-10.57, 10.78, 18.58], [-12.33, 12.69, 18.76], [-12.33, 6.88, 19.41], [-12.32, 9.31, 20.44], [-10.55, 10.24, 21.08], [-12.33, 12.2, 21.24], [-12.35, 7.27, 21.46], [-10.61, 8.17, 22.13], [-10.59, 10.69, 23.08], [-12.35, 11.59, 23.71], [-12.56, 6.58, 24.18], [-10.6, 8.65, 24.14], [-12.38, 9.57, 24.55], [-8.81, 9.11, 6.96], [-7.05, 10.07, 7.5], [-10.57, 5.35, 7.6], [-8.81, 7.15, 7.94], [-7.05, 8.09, 8.59], [-8.81, 3.8, 9.55], [-10.57, 4.75, 10.22], [-8.81, 6.64, 10.42], [-7.05, 8.55, 10.63], [-8.81, 9.51, 11.25], [-10.57, 5.18, 12.3], [-8.81, 6.13, 12.95], [-7.05, 8.03, 13.13], [-8.81, 9.94, 13.31], [-8.81, 4.12, 13.97], [-8.81, 6.55, 15.02], [-7.05, 7.51, 15.67], [-8.81, 9.41, 15.85], [-8.81, 4.54, 16.03], [-10.57, 5.5, 16.69], [-7.05, 7.93, 17.74], [-8.81, 8.88, 18.4], [-8.81, 4.02, 18.58], [-10.57, 5.92, 18.76], [-8.81, 6.88, 19.41], [-8.8, 9.29, 20.49], [-7.05, 10.27, 21.18], [-10.56, 5.4, 21.29], [-8.82, 7.27, 21.5], [-7.06, 8.21, 22.21], [-8.83, 3.96, 23.25], [-10.64, 4.87, 23.87], [-8.94, 6.76, 24.21], [-7.14, 8.75, 24.2], [-8.95, 9.69, 24.78], [-5.29, 9.11, 6.96], [-5.29, 3.3, 7.5], [-7.04, 5.35, 7.6], [-5.29, 7.15, 7.94], [-3.53, 8.09, 8.59], [-5.28, 3.8, 9.55], [-7.05, 4.75, 10.22], [-5.29, 6.64, 10.42], [-3.52, 8.55, 10.63], [-5.29, 9.51, 11.25], [-7.05, 5.18, 12.3], [-5.28, 6.13, 12.95], [-3.52, 8.03, 13.13], [-7.05, 3.17, 13.31], [-5.28, 4.12, 13.97], [-5.28, 6.55, 15.02], [-3.52, 7.51, 15.67], [-5.28, 9.41, 15.85], [-5.28, 4.54, 16.03], [-7.05, 5.5, 16.69], [-3.52, 7.93, 17.74], [-5.28, 8.88, 18.4], [-5.28, 4.02, 18.58], [-7.05, 5.92, 18.76], [-5.28, 6.88, 19.41], [-5.3, 9.3, 20.5], [-5.3, 3.48, 21.18], [-7.04, 5.41, 21.34], [-5.29, 7.28, 21.51], [-3.52, 8.23, 22.14], [-5.27, 3.9, 23.26], [-7.04, 4.89, 23.95], [-5.11, 6.66, 24.16], [-3.51, 8.66, 24.21], [-5.35, 9.55, 24.86], [-0.0, 2.34, 6.96], [-14.09, 10.07, 7.5], [0.0, 5.35, 7.6], [-0.0, 0.38, 7.94], [-14.1, 8.09, 8.59], [-14.09, 10.56, 9.55], [0.0, 4.75, 10.22], [-14.09, 13.4, 10.42], [-14.09, 8.55, 10.63], [-0.0, 2.75, 11.25], [-0.0, 5.18, 12.3], [-14.09, 12.9, 12.95], [-14.09, 8.03, 13.13], [-0.0, 3.17, 13.31], [-14.09, 10.89, 13.97], [-14.09, 13.32, 15.02], [-14.09, 7.51, 15.67], [0.0, 2.64, 15.85], [-14.09, 11.31, 16.03], [0.0, 5.5, 16.69], [-14.09, 7.93, 17.74], [0.0, 2.12, 18.4], [-14.09, 10.78, 18.58], [-0.0, 5.92, 18.76], [0.0, 0.11, 19.41], [0.0, 2.55, 20.44], [-14.08, 10.26, 21.01], [-0.02, 5.44, 21.25], [0.01, 0.55, 21.45], [-14.09, 8.26, 22.1], [-14.09, 10.77, 22.99], [0.05, 4.99, 23.62], [-0.03, 0.09, 23.99], [-14.15, 8.74, 24.11], [0.29, 3.33, 24.87], [-3.53, 2.34, 6.96], [-1.76, 3.3, 7.5], [-3.52, 5.35, 7.6], [-1.76, 7.15, 7.94], [-1.77, 1.32, 8.59], [-1.76, 3.8, 9.55], [-3.52, 4.75, 10.22], [-1.76, 6.64, 10.42], [-1.76, 1.79, 10.63], [-3.52, 2.75, 11.25], [-3.52, 5.18, 12.3], [-1.76, 6.13, 12.95], [-1.76, 1.27, 13.13], [-3.52, 3.17, 13.31], [-1.76, 4.12, 13.97], [-1.76, 6.55, 15.02], [0.0, 7.51, 15.67], [-3.52, 2.64, 15.85], [-1.76, 4.54, 16.03], [-3.52, 5.5, 16.69], [-1.76, 1.16, 17.74], [-3.52, 2.12, 18.4], [-1.76, 4.02, 18.58], [-3.52, 5.92, 18.76], [-1.76, 6.88, 19.41], [-3.54, 2.54, 20.47], [-1.77, 3.49, 21.09], [-3.51, 5.38, 21.33], [-1.76, 7.32, 21.48], [-1.75, 1.51, 22.1], [-1.69, 3.92, 23.17], [-3.46, 4.86, 23.82], [-1.63, 6.73, 24.04], [-1.7, 2.0, 24.17], [-3.46, 2.94, 24.91], [-5.41, 8.41, 36.24], [-8.22, 4.34, 36.18], [-7.87, 9.06, 34.93], [-10.69, 5.04, 34.93], [-8.23, 4.34, 33.42], [-5.4, 8.41, 33.47], [-10.69, 5.02, 32.0], [-7.87, 9.08, 32.0], [-5.44, 8.39, 30.59], [-8.25, 4.35, 30.57], [-7.9, 9.05, 29.13], [-10.68, 5.07, 29.12], [-8.34, 4.23, 27.69], [-5.31, 8.4, 27.83], [-10.69, 5.15, 26.18], [-7.47, 8.53, 26.38], [-9.28, 7.06, 36.24], [-10.34, 9.76, 36.18], [-11.74, 7.71, 34.93], [-12.81, 10.45, 34.93], [-10.34, 9.76, 33.42], [-9.28, 7.05, 33.47], [-12.8, 10.43, 32.0], [-11.75, 7.72, 32.0], [-9.28, 7.06, 30.56], [-10.33, 9.79, 30.57], [-11.7, 7.85, 29.09], [-12.8, 10.5, 29.09], [-10.3, 9.93, 27.7], [-9.21, 6.98, 27.73], [-12.86, 11.03, 26.42], [-11.27, 7.92, 26.26], [-13.16, 5.7, 36.24], [-14.21, 8.4, 36.18], [-13.86, 13.13, 34.93], [-0.83, 2.33, 34.93], [-14.22, 8.4, 33.42], [-13.16, 5.7, 33.47], [-0.82, 2.31, 32.0], [-13.86, 13.14, 32.0], [-13.14, 5.74, 30.52], [-14.18, 8.44, 30.5], [-13.86, 13.17, 29.25], [-0.8, 2.23, 29.06], [-14.06, 8.57, 27.39], [-13.0, 5.96, 27.64], [-1.27, 2.16, 26.31], [-14.02, 13.34, 26.65], [0.58, 4.35, 36.24], [-0.47, 7.05, 36.18], [-1.88, 5.0, 34.93], [-2.94, 7.74, 34.93], [-0.48, 7.05, 33.42], [0.58, 4.35, 33.47], [-2.94, 7.73, 32.0], [-1.88, 5.02, 32.0], [0.58, 4.31, 30.51], [-0.47, 7.03, 30.58], [-1.91, 4.95, 29.16], [-2.96, 7.7, 29.2], [-0.7, 6.94, 27.73], [0.44, 4.29, 27.59], [-3.09, 7.86, 26.34], [-2.11, 4.89, 26.27], [-3.29, 2.99, 36.24], [-4.35, 5.7, 36.18], [-5.75, 3.65, 34.93], [-6.82, 6.39, 34.93], [-4.35, 5.7, 33.42], [-3.29, 2.99, 33.47], [-6.81, 6.37, 32.0], [-5.76, 3.66, 32.0], [-3.28, 2.96, 30.61], [-4.35, 5.69, 30.6], [-5.79, 3.7, 29.26], [-6.83, 6.34, 29.05], [-4.36, 5.73, 27.73], [-3.33, 2.94, 27.85], [-6.97, 5.85, 26.08], [-5.59, 3.65, 26.59]], "relaxed_positions_A": [[-12.33, 9.11, 6.96], [-10.57, 10.07, 7.5], [-12.33, 12.12, 7.6], [-12.33, 7.15, 7.94], [-10.57, 8.09, 8.59], [-10.57, 10.56, 9.55], [-12.33, 11.51, 10.22], [-12.33, 6.64, 10.42], [-10.57, 8.55, 10.63], [-12.33, 9.51, 11.25], [-12.33, 11.94, 12.3], [-12.33, 6.13, 12.95], [-10.57, 8.03, 13.13], [-12.33, 9.94, 13.31], [-10.57, 10.89, 13.97], [-12.33, 6.55, 15.02], [-10.57, 7.51, 15.67], [-12.33, 9.41, 15.85], [-10.57, 11.31, 16.03], [-12.33, 12.27, 16.69], [-10.57, 7.93, 17.74], [-12.33, 8.88, 18.4], [-10.57, 10.78, 18.58], [-12.33, 12.69, 18.76], [-12.33, 6.88, 19.41], [-12.32, 9.32, 20.44], [-10.55, 10.25, 21.09], [-12.32, 12.2, 21.25], [-12.34, 7.27, 21.46], [-10.61, 8.2, 22.14], [-10.58, 10.7, 23.1], [-12.33, 11.63, 23.66], [-12.55, 6.62, 24.17], [-10.61, 8.68, 24.17], [-12.37, 9.65, 24.61], [-8.81, 9.11, 6.96], [-7.05, 10.07, 7.5], [-10.57, 5.35, 7.6], [-8.81, 7.15, 7.94], [-7.05, 8.09, 8.59], [-8.81, 3.8, 9.55], [-10.57, 4.75, 10.22], [-8.81, 6.64, 10.42], [-7.05, 8.55, 10.63], [-8.81, 9.51, 11.25], [-10.57, 5.18, 12.3], [-8.81, 6.13, 12.95], [-7.05, 8.03, 13.13], [-8.81, 9.94, 13.31], [-8.81, 4.12, 13.97], [-8.81, 6.55, 15.02], [-7.05, 7.51, 15.67], [-8.81, 9.41, 15.85], [-8.81, 4.54, 16.03], [-10.57, 5.5, 16.69], [-7.05, 7.93, 17.74], [-8.81, 8.88, 18.4], [-8.81, 4.02, 18.58], [-10.57, 5.92, 18.76], [-8.81, 6.88, 19.41], [-8.79, 9.29, 20.49], [-7.05, 10.27, 21.18], [-10.56, 5.4, 21.29], [-8.82, 7.27, 21.51], [-7.05, 8.21, 22.22], [-8.83, 3.95, 23.25], [-10.62, 4.88, 23.89], [-8.97, 6.78, 24.18], [-7.12, 8.75, 24.22], [-8.92, 9.69, 24.83], [-5.29, 9.11, 6.96], [-5.29, 3.3, 7.5], [-7.04, 5.35, 7.6], [-5.29, 7.15, 7.94], [-3.53, 8.09, 8.59], [-5.28, 3.8, 9.55], [-7.05, 4.75, 10.22], [-5.29, 6.64, 10.42], [-3.52, 8.55, 10.63], [-5.29, 9.51, 11.25], [-7.05, 5.18, 12.3], [-5.28, 6.13, 12.95], [-3.52, 8.03, 13.13], [-7.05, 3.17, 13.31], [-5.28, 4.12, 13.97], [-5.28, 6.55, 15.02], [-3.52, 7.51, 15.67], [-5.28, 9.41, 15.85], [-5.28, 4.54, 16.03], [-7.05, 5.5, 16.69], [-3.52, 7.93, 17.74], [-5.28, 8.88, 18.4], [-5.28, 4.02, 18.58], [-7.05, 5.92, 18.76], [-5.28, 6.88, 19.41], [-5.3, 9.3, 20.5], [-5.3, 3.49, 21.17], [-7.03, 5.41, 21.34], [-5.29, 7.28, 21.52], [-3.51, 8.22, 22.15], [-5.27, 3.89, 23.25], [-7.04, 4.87, 23.93], [-5.1, 6.66, 24.16], [-3.52, 8.66, 24.21], [-5.34, 9.56, 24.88], [-0.0, 2.34, 6.96], [-14.09, 10.07, 7.5], [0.0, 5.35, 7.6], [-0.0, 0.38, 7.94], [-14.1, 8.09, 8.59], [-14.09, 10.56, 9.55], [0.0, 4.75, 10.22], [-14.09, 13.4, 10.42], [-14.09, 8.55, 10.63], [-0.0, 2.75, 11.25], [0.0, 5.18, 12.3], [-14.09, 12.9, 12.95], [-14.09, 8.03, 13.13], [0.0, 3.17, 13.31], [-14.09, 10.89, 13.97], [-14.09, 13.32, 15.02], [-14.09, 7.51, 15.67], [0.0, 2.64, 15.85], [-14.09, 11.31, 16.03], [0.0, 5.5, 16.69], [-14.09, 7.93, 17.74], [0.0, 2.12, 18.4], [-14.09, 10.78, 18.58], [0.0, 5.92, 18.76], [0.0, 0.11, 19.41], [-0.01, 2.55, 20.44], [-14.08, 10.27, 21.0], [-0.02, 5.43, 21.26], [-0.0, 0.55, 21.46], [-14.09, 8.27, 22.08], [-14.08, 10.76, 22.99], [0.06, 4.99, 23.64], [-0.02, 0.12, 24.0], [-14.14, 8.81, 24.08], [0.4, 3.43, 25.0], [-3.53, 2.34, 6.96], [-1.76, 3.3, 7.5], [-3.52, 5.35, 7.6], [-1.76, 7.15, 7.94], [-1.77, 1.32, 8.59], [-1.76, 3.8, 9.55], [-3.52, 4.75, 10.22], [-1.76, 6.64, 10.42], [-1.76, 1.79, 10.63], [-3.52, 2.75, 11.25], [-3.52, 5.18, 12.3], [-1.76, 6.13, 12.95], [-1.76, 1.27, 13.13], [-3.52, 3.17, 13.31], [-1.76, 4.12, 13.97], [-1.76, 6.55, 15.02], [0.0, 7.51, 15.67], [-3.52, 2.64, 15.85], [-1.76, 4.54, 16.03], [-3.52, 5.5, 16.69], [-1.76, 1.16, 17.74], [-3.52, 2.12, 18.4], [-1.76, 4.02, 18.58], [-3.52, 5.92, 18.76], [-1.76, 6.88, 19.41], [-3.54, 2.54, 20.47], [-1.77, 3.49, 21.11], [-3.5, 5.37, 21.33], [-1.76, 7.3, 21.47], [-1.77, 1.5, 22.1], [-1.67, 3.9, 23.21], [-3.47, 4.85, 23.81], [-1.63, 6.73, 24.06], [-1.77, 1.95, 24.16], [-3.49, 2.95, 24.92], [-5.41, 8.4, 36.3], [-8.23, 4.34, 36.24], [-7.87, 9.06, 34.99], [-10.7, 5.03, 34.99], [-8.23, 4.34, 33.48], [-5.41, 8.4, 33.53], [-10.69, 5.02, 32.06], [-7.88, 9.07, 32.06], [-5.43, 8.38, 30.66], [-8.25, 4.34, 30.61], [-7.89, 9.03, 29.16], [-10.69, 5.04, 29.17], [-8.35, 4.23, 27.76], [-5.3, 8.42, 27.9], [-10.7, 5.18, 26.18], [-7.44, 8.43, 26.41], [-9.29, 7.05, 36.3], [-10.34, 9.75, 36.24], [-11.75, 7.71, 34.99], [-12.81, 10.45, 34.99], [-10.35, 9.75, 33.48], [-9.29, 7.05, 33.53], [-12.81, 10.43, 32.06], [-11.75, 7.72, 32.06], [-9.28, 7.04, 30.62], [-10.32, 9.77, 30.62], [-11.7, 7.81, 29.14], [-12.78, 10.43, 29.24], [-10.31, 9.89, 27.79], [-9.26, 6.97, 27.77], [-12.93, 10.92, 26.63], [-11.3, 7.92, 26.29], [-13.16, 5.7, 36.3], [-14.22, 8.4, 36.24], [-13.86, 13.12, 34.99], [-0.83, 2.32, 34.99], [-14.22, 8.4, 33.48], [-13.16, 5.69, 33.53], [-0.83, 2.31, 32.06], [-13.87, 13.13, 32.06], [-13.15, 5.73, 30.59], [-14.21, 8.41, 30.57], [-13.85, 13.12, 29.27], [-0.81, 2.21, 29.11], [-14.13, 8.48, 27.59], [-12.97, 5.9, 27.67], [-1.27, 2.13, 26.26], [-14.02, 13.26, 26.66], [0.58, 4.34, 36.3], [-0.48, 7.04, 36.24], [-1.88, 5.0, 34.99], [-2.95, 7.74, 34.99], [-0.48, 7.05, 33.48], [0.58, 4.34, 33.53], [-2.94, 7.72, 32.06], [-1.89, 5.01, 32.06], [0.57, 4.31, 30.58], [-0.47, 7.02, 30.63], [-1.92, 4.97, 29.21], [-2.95, 7.7, 29.23], [-0.65, 6.96, 27.81], [0.38, 4.27, 27.66], [-3.09, 7.85, 26.36], [-2.07, 4.9, 26.32], [-3.3, 2.99, 36.3], [-4.35, 5.69, 36.24], [-5.76, 3.65, 34.99], [-6.82, 6.38, 34.99], [-4.36, 5.69, 33.48], [-3.3, 2.99, 33.53], [-6.82, 6.37, 32.06], [-5.76, 3.66, 32.06], [-3.28, 2.97, 30.66], [-4.36, 5.7, 30.64], [-5.79, 3.72, 29.31], [-6.85, 6.36, 29.05], [-4.36, 5.75, 27.78], [-3.3, 2.95, 27.88], [-7.03, 5.75, 26.0], [-5.58, 3.64, 26.65]], "largest_force_eV_per_A": 0.065}, "run_times": ["structure search with the learned potential PET-MAD and D3 (255 atoms): 723 s on 16 vCPUs (AMD EPYC).", "r²SCAN+rVV10 potentials and edges of a bulk crystal in our DFT code (5 atoms): 5 s on 16 vCPUs (AMD EPYC).", "HSE06 band edges of a bulk crystal in our DFT code (5 atoms): 5 s on 16 vCPUs (AMD EPYC).", "r²SCAN+rVV10 relaxation of a slab in our DFT code, 7 runs (80 to 255 atoms): 66 to 2,335 s each on 16 vCPUs (AMD EPYC, Intel Xeon).", "r²SCAN+rVV10 single point of a slab in our DFT code, 3 runs (255 atoms): 653 to 1,034 s each on 60 vCPUs (AMD EPYC, Intel Xeon).", "r²SCAN+rVV10 single point of a slab in our DFT code, 4 runs (80 to 175 atoms): 75 to 150 s each on 16 vCPUs (AMD EPYC, Intel Xeon)."]}